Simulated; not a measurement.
{"formula": "Ra4GdIr3O12", "space_group": "R-3m", "property": "altermagnetism and spin splitting", "method": {"name": "r²SCAN", "program": "dft", "known_error": "Its classing of a given order agreed with a second analysis for all 137 antiferromagnets in our tests, so it is as sure as the calculated order and structure."}, "notes": ["The values leave out spin–orbit coupling.", "The remaining notes are on the crystal's structure and ground state.", "Nearly all the compounds of Ra from which the hull is built are copies of like elements' compounds, so a missing competing phase is likelier than usual.", "The ground state's band edges weren't searched for again with spin–orbit coupling, so its gap with that may be too wide. The ground state's two gaps alone don't show whether spin–orbit coupling has inverted the bands.", "Without a U, r²SCAN can turn an insulating oxide or halide with moments into a metal.", "The magnetic orders were compared without spin–orbit coupling, which is strong on Ir, and can change which is lowest.", "r²SCAN can give a metal moments that are too large, or that the real one lacks, and can choose the wrong order."], "structure": {"cell": {"a": 5.996, "c": 29.537}, "sites": [["Ra", "6c", 0, 0, 0.1291], ["Ra", "6c", 0, 0, 0.2864], ["Gd", "3a", 0, 0, 0], ["Ir", "3b", 0, 0, 0.5], ["Ir", "6c", 0, 0, 0.4141], ["O", "18h", 0.1537, 0.8463, 0.4576], ["O", "18h", 0.1556, 0.8444, 0.6231]], "relaxed_in": "r²SCAN", "starting_structure": "a guess, made by putting other elements into another crystal's structure, with its cell estimated from like compounds, by learned potentials and a fit to DFT's volumes"}, "values": {"is_altermagnet": false, "largest_spin_moment_within_a_sphere_μB": 6.82}, "ground_state": {"method": "r²SCAN", "program": "dft", "energy_above_hull_meV_per_atom": 0, "magnetic_order": "antiferromagnetic"}, "notes_on_the_results": {"notes": ["In the calculated order, spins are parallel out to 10.39 Å, and opposed in all of the Gd–Gd pairs at 10.44 Å and in none at 11.99 Å. The real crystal's pattern can be another.", "It isn't an altermagnet, since a translation takes one spin's atoms to the other's, which makes the two spins' bands the same at every k-point. None of the orders that were searched is one.", "The remaining notes are on the crystal's structure and ground state.", "The crystal's relaxation began in space group C2/m with 20 atoms in the primitive cell, and ended within 0.03 Å of the higher symmetry of space group R-3m.", "The ground state's Fermi level lies about 0.3 eV below a gap of about 0.4 eV, with 4 holes between them for every 40 atoms."]}}